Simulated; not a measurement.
{"property": "how strain changes a point defect's energies", "host": "zircon-type ZrSiO4", "formula": "ZrSiO4", "defect": "Y on a site of Zr paired with an interstitial H", "symbol": "Y_Zr–H_i", "method": "Plane-wave PAW DFT, in a supercell of 180 sites with one k-point away from Γ, Gaussian smearing of 0.01 eV and no symmetry, at 0 K and without vibrations, dispersion or spin–orbit coupling. Each charge starts from its own lowest site, structure and spin, which a search of many sites, rebonded shapes and random moves had found in r²SCAN and HSE06, without strain and with an older build. HSE06 relaxed the atoms to 0.005 eV/Å without strain, and to 0.01 at each strain of the series. DD-r²SCAN and r²SCAN each moved the atoms again, without strain. Each method has its own lattice and elastic constants, and its cutoff's middle is 510 eV in HSE06, 570 eV in DD-r²SCAN and 570 eV in r²SCAN. DD-r²SCAN is a dielectric-dependent global hybrid on r²SCAN, whose 25.7% of exact exchange is the inverse of r²SCAN's optical permittivity. Each relaxed cell was searched for lower electronic states. A strained one starts from the unstrained structure and magnetic order, so another form may come lower under strain. Dipoles come from the stress less the perfect supercell's, averaged over the defect's own symmetry. Charged formation energies have Kumagai and Oba's correction, with r²SCAN's static permittivity and its slope in the strain. Their dipoles take the band edge's own slope, in place of the program's estimated offset.", "known_error": "Against measurements, and as a share of their mean size, HSE06 missed the volumes of 12 dopants in Si, Ge, GaAs and diamond by 20% on average, the pressure shifts of 16 levels in Si, Ge, GaAs and InP by 19%, and the traceless dipoles of 6 defects in Si and diamond by 26%, with every clear sign right. Most of those levels' shifts are largely the band's own. No other host was checked, and so no oxide or nitride.", "definitions": "Strain and stress are positive in tension. The conventional cell's a lies along x and its b in the plane of x and y, and tensors are listed as xx, yy, zz, yz, xz and xy. The elastic dipole is minus the formation energy's slope in the strain, with the atoms' chemical potentials fixed. The relaxation volume is that energy's slope in the pressure, where 1 Å³ is 6.24 meV/GPa. It's the crystal's change of volume at a fixed number of sites. An atom's listed neighbours are only its nearest, and may leave out bonds that are over about a tenth longer. A charged defect's values depend on where its electrons go, and have the Fermi level tied to the valence band's top unless they name the conduction band. Where a strain splits either edge, dipoles and slopes take its mean, while the series takes the highest valence state and the lowest conduction one. Under biaxial strain the crystal is a film on the named plane with a free face, and under uniaxial stress a bar along the named direction with free sides, both by linear elasticity. Slopes are for the printed orientation under each equivalent plane or direction. The series takes at each sign the one that lowers the energy most, as if the defect could turn. Each charge is oriented and turned by itself, so the difference of two charges' printed slopes needn't be a level's. The values hold only for the printed form and its copies under the host's symmetry. Any form on an unlike site or along an unlike bond wasn't strained, though it can lie close in energy and have slopes of the other sign.", "notes": ["At the charge -2: In the search this pair lay above its separated parts at every Fermi level, so it isn't bound, and would last only while they can't move."], "host_crystal": {"space_group": "I4_1/amd", "a_b_c_Å": {"HSE06": [6.616, 6.616, 5.966], "DD-r²SCAN": [6.585, 6.585, 5.952], "r²SCAN": [6.623, 6.623, 5.988]}, "volume_per_atom_Å3": {"HSE06": 10.88, "DD-r²SCAN": 10.75, "r²SCAN": 10.94}, "bulk_modulus_GPa": {"HSE06": 223, "DD-r²SCAN": 238, "r²SCAN": 223}, "elastic_constants_in_HSE06_GPa": {"C11": 415, "C12": 65, "C13": 156, "C33": 491, "C44": 111, "C66": 50}, "band_gap_eV": {"HSE06": 6.49, "DD-r²SCAN": 7.79, "r²SCAN": 5.24}, "gap_under_pressure_meV_per_GPa": {"HSE06": 27.5, "DD-r²SCAN": 26.8, "r²SCAN": 27.6}, "dipole_to_add_per_unit_charge_for_the_conduction_band_in_HSE06_eV": [6.3, 6.3, 5.6, 0.0, 0.0, 0.0]}, "states": [{"charge": 0, "net_spin_μB": 0, "structure_in_HSE06": {"point_group_within_0.1_Å": "1", "in_words": "One H lies between the sites, with 1 O at 0.98 Å. One Y has 8 O at 2.20 to 2.52 Å, 1 Si at 2.96 Å and 1 Si at 3.13 Å, and lies on a site of Zr, which in the perfect crystal has 8 neighbours at a mean 2.20 Å. The host's other largest moves are O by 0.37 Å.", "nearest_atoms_Å": ["Y 0.65 -0.69 1.11", "H -0.65 0.69 -1.11", "O 0.33 0.57 -1.04", "Si 0.63 -0.79 -2.02", "O 0.65 -2.87 1.46", "O 2.81 -0.61 0.64", "O -1.54 -0.69 0.67", "O 0.66 1.55 1.39", "O 1.91 -0.65 3.07", "O -0.61 -0.65 3.07", "O 0.69 -1.93 -0.92", "Si 0.65 -0.66 4.08"]}, "Bader_charges_and_volumes_in_HSE06": "H +0.64 e and 1.4 Å³; Y +2.33 e and 11.1 Å³; the perfect host's O -1.53 e and 13.3 Å³; the perfect host's Si +3.30 e and 2.8 Å³; the perfect host's Zr +2.81 e and 9.5 Å³", "elastic_dipole_eV": {"HSE06": [11.0, 17.4, 12.7, 0.0, 0.7, 0.3], "DD-r²SCAN": [11.7, 18.0, 12.9, 0.0, 0.7, 0.3], "r²SCAN": [10.9, 17.0, 12.2, 0.0, 0.6, 0.3]}, "relaxation_volume_Å3": {"HSE06": 10.0, "DD-r²SCAN": 9.7, "r²SCAN": 9.8}, "slopes_of_the_formation_energy": {"meV_per_%_of_biaxial_strain": {"(0 0 1)": {"HSE06": -204, "DD-r²SCAN": -216, "r²SCAN": -201}}, "meV_per_%_of_strain_under_uniaxial_stress": {"[1 0 0]": {"HSE06": -64, "DD-r²SCAN": -69, "r²SCAN": -64}, "[0 1 0]": {"HSE06": -131, "DD-r²SCAN": -136, "r²SCAN": -128}}}}, {"charge": -2, "net_spin_μB": 0, "structure_in_HSE06": {"point_group_within_0.1_Å": "m", "in_words": "One H lies between the sites, with 2 Si at 1.61 to 1.69 Å. One Y has 8 O at 2.23 to 2.41 Å and 2 Si at 2.96 to 3.01 Å, and lies on a site of Zr, which in the perfect crystal has 8 neighbours at a mean 2.20 Å.", "nearest_atoms_Å": ["Y 0.00 0.81 -1.10", "H 0.00 -0.81 1.10", "Si 0.00 0.61 1.86", "Si 0.00 -2.37 0.45", "O -0.01 -1.40 -0.86", "O 1.31 0.96 0.92", "O -1.31 0.95 0.92", "O 2.19 0.80 -1.49", "O 0.00 3.00 -0.72", "O -2.19 0.80 -1.50", "O 0.00 2.06 -3.10", "O 0.00 -0.46 -3.14", "Si 0.00 0.81 -4.11"]}, "Bader_charges_and_volumes_in_HSE06": "H -0.73 e and 5.9 Å³; Y +2.32 e and 11.1 Å³", "elastic_dipole_eV": {"HSE06": [17.2, 12.1, 23.7, -4.6, 0.0, 0.0], "DD-r²SCAN": [17.5, 12.2, 24.6, -4.6, 0.0, 0.0], "r²SCAN": [16.6, 11.6, 23.7, -4.6, 0.0, 0.0]}, "relaxation_volume_Å3": {"HSE06": 11.8, "DD-r²SCAN": 11.4, "r²SCAN": 11.6}, "relaxation_volume_with_the_Fermi_level_at_the_conduction_band_Å3": {"HSE06": 3.0, "DD-r²SCAN": 2.8, "r²SCAN": 2.8}, "slopes_of_the_formation_energy": {"meV_per_%_of_biaxial_strain": {"(0 0 1)": {"HSE06": -142, "DD-r²SCAN": -141, "r²SCAN": -130}}, "meV_per_%_of_strain_under_uniaxial_stress": {"[1 0 0]": {"HSE06": -95, "DD-r²SCAN": -95, "r²SCAN": -88}, "[0 1 0]": {"HSE06": -42, "DD-r²SCAN": -39, "r²SCAN": -36}}}}], "levels": [{"transition": "(0/-2)", "above_the_valence_band_eV": {"HSE06": 5.1, "DD-r²SCAN": 5.84, "r²SCAN": 4.19}, "growth_of_its_distance_from_the_valence_band_meV_per_GPa": {"HSE06": 6, "DD-r²SCAN": 5, "r²SCAN": 6}, "growth_of_its_distance_from_the_conduction_band_meV_per_GPa": {"HSE06": 22, "DD-r²SCAN": 22, "r²SCAN": 22}}], "agreement_of_the_methods": "Each of the defect's volumes and slopes has 3 methods. Of the 11 that aren't close to zero, they agree on every sign, and their range is a median 7% of the largest size. They agree on the order of the charges' volumes.", "series_in_HSE06": {"hydrostatic_pressure": {"volume_change_%": [-1.5, 0.0, 1.5], "pressure_GPa": [3.49, 0.0, -3.21], "band_gap_eV": [6.585, 6.493, 6.4], "charge_0": {"change_in_formation_energy_meV": [209, 0, -208], "mean_distance_from_H_to_its_1_nearest_O_Å": [0.987, 0.985, 0.983], "mean_distance_from_Y_to_its_7_nearest_O_Å": [2.263, 2.277, 2.292]}, "charge_-2": {"change_in_formation_energy_meV": [246, 0, -250], "mean_distance_from_H_to_its_2_nearest_Si_Å": [1.644, 1.652, 1.661], "mean_distance_from_Y_to_its_8_nearest_O_Å": [2.299, 2.311, 2.324]}, "(0/-2)_above_the_valence_band_eV": [5.115, 5.096, 5.075]}, "biaxial_strain_on_(0 0 1)": {"strain_%": [-2.0, -1.0, 0.0, 1.0, 2.0], "stress_GPa": [-8.5, -4.03, 0.0, 3.61, 6.8], "volume_change_per_unit_strain": 1.37, "band_gap_eV": [6.677, 6.583, 6.493, 6.401, 6.307], "rise_of_the_valence_top_beyond_its_mean_slope_meV": [0, 2, 0, 2, 7], "charge_0": {"change_in_formation_energy_meV": [426, 209, 0, -198, -385], "mean_distance_from_H_to_its_1_nearest_O_Å": [0.991, 0.988, 0.985, 0.982, 0.981], "mean_distance_from_Y_to_its_7_nearest_O_Å": [2.253, 2.265, 2.277, 2.29, 2.303]}, "charge_-2": {"change_in_formation_energy_meV": [295, 140, 0, -144, -292], "mean_distance_from_H_to_its_2_nearest_Si_Å": [1.628, 1.639, 1.652, 1.67, 1.722], "mean_distance_from_Y_to_its_8_nearest_O_Å": [2.292, 2.302, 2.311, 2.322, 2.338]}, "(0/-2)_above_the_valence_band_eV": [5.031, 5.062, 5.096, 5.123, 5.143]}, "uniaxial_stress_along_[1 0 0]_unless_another_is_named": {"strain_%": [-1.0, 0.0, 1.0], "stress_GPa": [-3.79, 0.0, 3.49], "volume_change_per_unit_strain": 0.65, "band_gap_eV": [6.536, 6.493, 6.449], "charge_0": {"direction": ["[1 0 0]", null, "[0 1 0]"], "change_in_formation_energy_meV": [66, 0, -130], "mean_distance_from_H_to_its_1_nearest_O_Å": [0.987, 0.985, 0.984], "mean_distance_from_Y_to_its_7_nearest_O_Å": [2.271, 2.277, 2.284]}, "charge_-2": {"direction": ["[0 1 0]", null, "[1 0 0]"], "change_in_formation_energy_meV": [41, 0, -95], "mean_distance_from_H_to_its_2_nearest_Si_Å": [1.637, 1.652, 1.649], "mean_distance_from_Y_to_its_8_nearest_O_Å": [2.307, 2.311, 2.317]}, "(0/-2)_above_the_valence_band_eV": [5.084, 5.096, 5.114]}}, "run_times": ["HSE06 relaxation and search for lower states of the perfect supercell, in the DFT code (180 atoms): 40 s on one H100.", "HSE06 relaxation and search for lower states, in the DFT code, 2 runs (181 atoms): 36 to 37 s each on one H100.", "HSE06 relaxations and searches for lower states under strain of the perfect supercell, in the DFT code, 4 runs (180 atoms): 57 to 122 s each on one H200.", "HSE06 relaxations and searches for lower states under strain, in the DFT code, 2 runs (181 atoms): 279 to 330 s each on one H100.", "DD-r²SCAN relaxation and search for lower states of the perfect supercell, in the DFT code (180 atoms): 60 s on one H100.", "DD-r²SCAN relaxation and search for lower states, in the DFT code, 2 runs (181 atoms): 52 to 57 s each on one H100.", "r²SCAN relaxation and search for lower states of the perfect supercell, in the DFT code (180 atoms): 416 s on 8 vCPUs (AMD EPYC).", "r²SCAN relaxation and search for lower states, in the DFT code, 2 runs (181 atoms): 318 to 355 s each on 8 vCPUs (AMD EPYC 9755)."]}